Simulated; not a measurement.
{"material": "Pnma Sb₂S₃(100) on P-4m2 Si₃Ge(112) [diamond structure (110)]", "family": "junctions of semiconductors and insulators", "design": {"substrate": "Si3Ge", "film": "Sb2S3", "fit": 1}, "method": "One abrupt interface between two stoichiometric slabs in vacuum, at 0 K, with the film strained to the substrate. Indices are on the axes of each space group's standard setting. Each crystal was relaxed beforehand in r²SCAN+rVV10 in VASP. The learned potential PET-MAD ranked its faces and endings, and with D3 chose the arrangement, and but for magnetic metals and some other magnets set the film's thinning and inner displacements and each slab's far face, which DFT holds as they are. r²SCAN+rVV10 in our DFT code (PAW, 480 eV, dipole correction) relaxed up to 6 Å on each side of the interface, and the same atoms of each slab alone, for up to three pairs of endings. The values are those of the pair with the highest work of separation less the cost of its two cuts, which is the potential's less what the bare slabs gain in DFT. Band edges are those of the unstrained bulk crystals in HSE06, plus any spin–orbit shift from r²SCAN in VASP, lined up by the atoms' potentials in each slab's middle, and followed to the interface along any field there.", "check_against_measurements": {"summary": "The valence offsets were compared with published measurements on 103 pairs, whatever face was measured, and the conduction offsets on 40, many of them derived from measured gaps. They were 0.91 and 0.93 eV off (root mean square). Half of the valence offsets were within 0.38 eV, but 19 missed by over 1 eV, and the worst by 3.9 eV. Sorted afterwards, those with a face that is said to be made neutral by a partly filled plane, or with a warning of a field, did no better than predicting no change, and those with a gap of over 6 eV were about 1.2 eV off. The work and the dipole are unchecked. About a fifth of the library was added after this comparison: most of its magnets, ordered alloys and semimetals, every crystal of over 24 atoms, and those with Pr, Nd or a noble gas.", "properties": {"valence offset": {"bar": "missed, with a mean error in a change of 0.92 eV, against a bar of 0.35 and 1.76 for predicting no change", "least_change_taken_as_resolved": "0.95 eV"}, "conduction offset": {"bar": "missed, with a mean error in a change of 0.70 eV, against a bar of 0.35 and 1.42 for predicting no change", "least_change_taken_as_resolved": "0.95 eV"}}}, "warnings": ["Si₃Ge is a small ordered cell, which stands for a crystal whose mixed atoms are usually disordered. Its gap and band edges may differ from a random one's by a few tenths of an eV.", "Nothing tests how far the two crystals would react in time, or whether this interface could be grown. Other faces, endings or oxygen contents can give very different values."], "caution": "Some of these results are doubtful; see the notes after them.", "substrate": {"formula": "Si3Ge", "space_group": "P-4m2", "lattice_lengths_A": [3.868, 3.868, 5.496], "face": "(112)", "cells_in_the_ending": 1, "outer_planes_before_relaxing": "Si₃Ge, Si₃Ge at 2.0 Å", "on_the_relaxed_bare_face": "each element's outermost atom lies at a depth of 0.0 Å for Ge and 0.3 Å for Si", "hse06_gap_eV": 0.82, "r2scan_rvv10_gap_without_spin_orbit_coupling_eV": 0.47, "spin_orbit_coupling_included": true, "bare_ionisation_energy_eV": 5.23, "bare_electron_affinity_eV": 4.41}, "film": {"formula": "Sb2S3", "space_group": "Pnma", "lattice_lengths_A": [11.443, 3.839, 11.22], "face": "(100)", "cells_in_the_ending": 1, "outer_planes_before_relaxing": "S, SbS at 0.8 Å, SbS at 1.9 Å, SbS at 2.8 Å", "on_the_relaxed_bare_face": "each element's outermost atom lies at a depth of 0.0 Å for S and 0.7 Å for Sb", "note": "The lattice lengths are the unstrained crystal's, and the bare levels the strained film's.", "hse06_gap_eV": 1.78, "r2scan_rvv10_gap_without_spin_orbit_coupling_eV": 1.47, "spin_orbit_coupling_included": true, "bare_ionisation_energy_eV": 5.77, "bare_electron_affinity_eV": 3.99}, "fit": "2 cells of Sb₂S₃(100) on 2 of Si₃Ge(112), with [010] along [11-1], in 84.8 Å² and 184 atoms; the film is strained by +1.0% and −2.5% in the plane and +0.6% along its normal", "values": {"valence_offset_eV": -1.02, "conduction_offset_eV": -0.06, "work_of_separation_J_per_m2": 1.13, "shortest_distance_across_A": 2.15, "interface_dipole_eV": -0.48, "alignment": "between types I and II, as the two conduction edges are nearly level"}, "standard_errors": {}, "definitions": {"valence_offset_eV": "The film's valence edge less the substrate's.", "conduction_offset_eV": "The film's conduction edge less the substrate's.", "work_of_separation_J_per_m2": "The energy to part the interface into two relaxed slabs, with the film still strained.", "shortest_distance_across_A": "The shortest distance between an atom of the substrate and one of the film.", "interface_dipole_eV": "How far joining raises the film's levels against the substrate's, from where a common vacuum level puts them."}, "search": ["the learned potential PET-MAD, with D3's dispersion, relaxed 32 placings, and has a work of separation of 1.11 J/m² for this one", "Si₃Ge ends, before relaxing and in one cell of its face, in Si₃Ge, Si₃Ge at 2.0 Å", "Sb₂S₃ ends, before relaxing and in one cell of its face, in S, SbS at 0.8 Å, SbS at 1.9 Å, SbS at 2.8 Å", "Si₃Ge's indices are on its ordered cell's axes, and its (112) is the (110) face of its parent diamond structure", "the far face of Si₃Ge, away from the interface, is capped with hydrogen, which the count of atoms includes"], "other_endings": [], "bonding": "shortest distance across 2.15 Å (S–Si, the film's atom first); contacts within 1.17 times their covalent radii and 0.7 Å of both atoms' shortest: S–Si 3.5 per nm² at 2.15–2.18 Å, S–Ge 1.2 per nm² at 2.29 Å, Sb–Si 2.4 per nm² at 2.66–2.67 Å", "structure": {"cell_A": [[0.0, 7.754, 0.0], [-10.941, 0.0, 0.0], [0.0, 0.0, 60.48]], "symbols": "Si Ge Si Si Si Ge Si Si Si Ge Si Si Si Ge Si Si Si Ge Si Si Si Ge Si Si Si Ge Si Si Si Ge Si Si Si Ge Si Si Si Ge Si Si Si Ge Si Si Si Ge Si Si H H H H Si Ge Si Si Si Ge Si Si Si Ge Si Si Si Ge Si Si Si Ge Si Si Si Ge Si Si Si Ge Si Si Si Ge Si Si Si Ge Si Si Si Ge Si Si Si Ge Si Si Si Ge Si Si H H H H S Sb S S Sb Sb S S Sb S S Sb S S Sb Sb S S Sb S S Sb S S Sb Sb S S Sb S S Sb S S Sb Sb S S Sb S S Sb S S Sb Sb S S Sb S S Sb S S Sb Sb S S Sb S S Sb S S Sb Sb S S Sb S S Sb S S Sb Sb S S Sb S", "substrate_atoms": 104, "positions_from_the_learned_potential_A": [[-4.06, 3.8, 8.32], [-2.75, 5.78, 8.34], [-2.75, 1.87, 8.36], [-4.12, 7.72, 8.36], [-1.36, 1.85, 10.24], [-5.46, 3.82, 10.25], [-5.47, 7.69, 10.27], [-1.37, 5.77, 10.28], [-4.1, 7.66, 12.18], [-2.74, 1.87, 12.2], [-2.73, 5.75, 12.2], [-4.1, 3.84, 12.22], [-1.37, 5.72, 14.11], [-5.47, 7.68, 14.13], [-5.47, 3.8, 14.13], [-1.37, 1.89, 14.15], [-4.1, 3.79, 16.05], [-2.74, 5.75, 16.07], [-2.74, 1.88, 16.07], [-4.1, 7.71, 16.09], [-1.37, 1.86, 17.99], [-5.47, 3.82, 18.01], [-5.47, 7.7, 18.01], [-1.37, 5.78, 18.03], [-4.1, 7.69, 19.93], [-2.74, 1.89, 19.95], [-2.74, 5.77, 19.95], [-4.1, 3.85, 19.97], [-1.37, 5.76, 21.87], [-5.47, 7.72, 21.89], [-5.47, 3.84, 21.89], [-1.37, 1.92, 21.91], [-4.1, 3.83, 23.81], [-2.74, 5.79, 23.83], [-2.74, 1.91, 23.83], [-4.1, 7.75, 23.85], [-1.36, 1.88, 25.74], [-5.48, 3.84, 25.74], [-5.49, 7.72, 25.74], [-1.35, 5.81, 25.78], [-4.05, 7.7, 27.6], [-2.66, 1.88, 27.75], [-2.67, 5.8, 27.72], [-3.98, 3.86, 27.6], [-1.2, 5.81, 29.59], [-5.61, 7.7, 29.37], [-5.5, 3.86, 29.33], [-1.14, 1.88, 29.63], [-4.94, 3.8, 7.12], [-1.85, 5.8, 7.1], [-1.89, 1.84, 7.13], [-4.99, 7.72, 7.14], [-9.53, 3.8, 8.32], [-8.22, 5.78, 8.34], [-8.22, 1.87, 8.36], [-9.59, 7.72, 8.36], [-6.83, 1.85, 10.24], [-10.94, 3.82, 10.25], [-0.0, 7.69, 10.27], [-6.84, 5.77, 10.28], [-9.57, 7.66, 12.18], [-8.21, 1.87, 12.2], [-8.2, 5.75, 12.2], [-9.57, 3.84, 12.22], [-6.84, 5.72, 14.11], [0.0, 7.68, 14.13], [0.0, 3.8, 14.13], [-6.84, 1.89, 14.15], [-9.57, 3.79, 16.05], [-8.21, 5.75, 16.07], [-8.21, 1.88, 16.07], [-9.57, 7.71, 16.09], [-6.84, 1.86, 17.99], [0.0, 3.82, 18.01], [0.0, 7.7, 18.01], [-6.84, 5.78, 18.03], [-9.57, 7.69, 19.93], [-8.21, 1.89, 19.95], [-8.21, 5.77, 19.95], [-9.57, 3.85, 19.97], [-6.84, 5.76, 21.87], [0.0, 7.72, 21.89], [0.0, 3.84, 21.89], [-6.84, 1.92, 21.91], [-9.57, 3.83, 23.81], [-8.21, 5.79, 23.83], [-8.21, 1.91, 23.83], [-9.57, 7.75, 23.85], [-6.86, 1.88, 25.77], [-0.0, 3.84, 25.76], [-10.93, 7.72, 25.77], [-6.86, 5.81, 25.81], [-9.68, 7.69, 27.77], [-8.32, 1.9, 27.7], [-8.31, 5.78, 27.69], [-9.66, 3.87, 27.78], [-6.9, 5.71, 29.56], [-10.65, 7.7, 29.99], [-10.84, 3.86, 29.79], [-6.85, 1.97, 29.58], [-10.41, 3.8, 7.12], [-7.32, 5.8, 7.1], [-7.36, 1.84, 7.13], [-10.46, 7.72, 7.14], [-10.18, 5.77, 53.38], [-8.56, 7.71, 52.69], [-2.05, 7.71, 52.59], [-6.71, 5.77, 51.5], [-0.96, 5.77, 51.39], [-4.62, 7.71, 50.68], [-9.46, 7.71, 50.41], [-3.28, 5.77, 49.63], [-7.77, 5.77, 49.28], [-6.02, 7.71, 48.6], [-0.58, 5.78, 47.6], [-2.3, 7.74, 46.95], [-8.8, 7.71, 46.67], [-4.04, 5.77, 45.8], [-10.02, 5.78, 45.54], [-6.25, 7.73, 44.94], [-1.3, 7.72, 44.68], [-7.48, 5.79, 43.82], [-3.05, 5.76, 43.54], [-4.76, 7.72, 42.88], [-10.23, 5.78, 41.84], [-8.51, 7.69, 41.2], [-2.0, 7.73, 40.92], [-6.77, 5.78, 40.04], [-0.79, 5.79, 39.78], [-4.56, 7.71, 39.19], [-9.5, 7.72, 38.93], [-3.33, 5.77, 38.06], [-7.77, 5.81, 37.78], [-6.05, 7.72, 37.13], [-0.45, 5.7, 36.0], [-2.84, 7.72, 35.38], [-8.75, 7.71, 35.0], [-4.42, 5.95, 34.5], [-10.06, 5.87, 33.89], [-5.84, 7.71, 33.48], [-1.35, 7.74, 33.22], [-7.67, 5.69, 31.59], [-2.6, 5.75, 31.82], [-4.36, 7.69, 31.26], [-10.18, 1.89, 53.38], [-8.56, 3.83, 52.69], [-2.05, 3.83, 52.59], [-6.71, 1.89, 51.5], [-0.96, 1.89, 51.39], [-4.62, 3.83, 50.68], [-9.46, 3.83, 50.41], [-3.28, 1.89, 49.63], [-7.77, 1.9, 49.28], [-6.02, 3.83, 48.6], [-0.58, 1.9, 47.6], [-2.3, 3.86, 46.95], [-8.8, 3.83, 46.67], [-4.04, 1.9, 45.8], [-10.02, 1.9, 45.54], [-6.25, 3.85, 44.94], [-1.3, 3.85, 44.68], [-7.48, 1.91, 43.82], [-3.05, 1.88, 43.54], [-4.76, 3.84, 42.88], [-10.23, 1.9, 41.84], [-8.51, 3.82, 41.2], [-2.0, 3.85, 40.92], [-6.77, 1.91, 40.04], [-0.79, 1.91, 39.78], [-4.56, 3.84, 39.19], [-9.5, 3.84, 38.93], [-3.33, 1.9, 38.06], [-7.77, 1.93, 37.78], [-6.05, 3.84, 37.13], [-0.41, 2.0, 36.02], [-1.98, 3.83, 35.49], [-8.58, 3.85, 34.66], [-4.45, 1.73, 34.49], [-10.06, 1.82, 33.9], [-6.57, 3.87, 32.92], [-1.09, 3.82, 33.07], [-7.61, 1.99, 31.61], [-2.58, 1.94, 31.85], [-4.41, 3.87, 31.18]], "relaxed_positions_A": [[-4.06, 3.8, 8.32], [-2.75, 5.78, 8.34], [-2.75, 1.87, 8.36], [-4.12, 7.72, 8.36], [-1.36, 1.85, 10.24], [-5.46, 3.82, 10.25], [-5.47, 7.69, 10.27], [-1.37, 5.77, 10.28], [-4.1, 7.66, 12.18], [-2.74, 1.87, 12.2], [-2.73, 5.75, 12.2], [-4.1, 3.84, 12.22], [-1.37, 5.72, 14.11], [-5.47, 7.68, 14.13], [-5.47, 3.8, 14.13], [-1.37, 1.89, 14.15], [-4.1, 3.79, 16.05], [-2.74, 5.75, 16.07], [-2.74, 1.88, 16.07], [-4.1, 7.71, 16.09], [-1.37, 1.86, 17.99], [-5.47, 3.82, 18.01], [-5.47, 7.7, 18.01], [-1.37, 5.78, 18.03], [-4.1, 7.69, 19.93], [-2.74, 1.89, 19.95], [-2.74, 5.77, 19.95], [-4.1, 3.85, 19.97], [-1.37, 5.76, 21.87], [-5.47, 7.72, 21.89], [-5.47, 3.84, 21.89], [-1.37, 1.92, 21.91], [-4.1, 3.83, 23.81], [-2.74, 5.79, 23.83], [-2.74, 1.91, 23.83], [-4.1, 7.75, 23.85], [-1.36, 1.89, 25.75], [-5.48, 3.84, 25.73], [-5.49, 7.73, 25.74], [-1.35, 5.81, 25.78], [-4.02, 7.7, 27.58], [-2.65, 1.89, 27.77], [-2.66, 5.8, 27.74], [-3.98, 3.86, 27.57], [-1.2, 5.81, 29.61], [-5.56, 7.7, 29.37], [-5.53, 3.86, 29.28], [-1.13, 1.87, 29.65], [-4.94, 3.8, 7.12], [-1.85, 5.8, 7.1], [-1.89, 1.84, 7.13], [-4.99, 7.72, 7.14], [-9.53, 3.8, 8.32], [-8.22, 5.78, 8.34], [-8.22, 1.87, 8.36], [-9.59, 7.72, 8.36], [-6.83, 1.85, 10.24], [-10.94, 3.82, 10.25], [-0.0, 7.69, 10.27], [-6.84, 5.77, 10.28], [-9.57, 7.66, 12.18], [-8.21, 1.87, 12.2], [-8.2, 5.75, 12.2], [-9.57, 3.84, 12.22], [-6.84, 5.72, 14.11], [0.0, 7.68, 14.13], [0.0, 3.8, 14.13], [-6.84, 1.89, 14.15], [-9.57, 3.79, 16.05], [-8.21, 5.75, 16.07], [-8.21, 1.88, 16.07], [-9.57, 7.71, 16.09], [-6.84, 1.86, 17.99], [0.0, 3.82, 18.01], [0.0, 7.7, 18.01], [-6.84, 5.78, 18.03], [-9.57, 7.69, 19.93], [-8.21, 1.89, 19.95], [-8.21, 5.77, 19.95], [-9.57, 3.85, 19.97], [-6.84, 5.76, 21.87], [0.0, 7.72, 21.89], [0.0, 3.84, 21.89], [-6.84, 1.92, 21.91], [-9.57, 3.83, 23.81], [-8.21, 5.79, 23.83], [-8.21, 1.91, 23.83], [-9.57, 7.75, 23.85], [-6.86, 1.89, 25.78], [0.01, 3.84, 25.79], [-10.93, 7.73, 25.78], [-6.86, 5.8, 25.81], [-9.69, 7.7, 27.79], [-8.33, 1.9, 27.7], [-8.32, 5.79, 27.68], [-9.68, 3.87, 27.84], [-6.89, 5.74, 29.54], [-10.64, 7.69, 30.01], [-10.83, 3.87, 29.92], [-6.83, 1.95, 29.56], [-10.41, 3.8, 7.12], [-7.32, 5.8, 7.1], [-7.36, 1.84, 7.13], [-10.46, 7.72, 7.14], [-10.13, 5.78, 53.48], [-8.52, 7.72, 52.78], [-2.01, 7.72, 52.68], [-6.66, 5.78, 51.6], [-0.92, 5.78, 51.49], [-4.57, 7.72, 50.78], [-9.42, 7.72, 50.51], [-3.24, 5.78, 49.72], [-7.72, 5.79, 49.38], [-5.97, 7.72, 48.7], [-0.54, 5.79, 47.69], [-2.26, 7.75, 47.04], [-8.76, 7.72, 46.76], [-4.0, 5.79, 45.9], [-9.98, 5.79, 45.64], [-6.21, 7.74, 45.04], [-1.26, 7.74, 44.78], [-7.44, 5.8, 43.92], [-3.0, 5.78, 43.63], [-4.71, 7.74, 42.98], [-10.18, 5.79, 41.94], [-8.47, 7.71, 41.3], [-1.96, 7.74, 41.02], [-6.72, 5.8, 40.14], [-0.74, 5.8, 39.88], [-4.52, 7.73, 39.28], [-9.46, 7.73, 39.02], [-3.29, 5.79, 38.16], [-7.72, 5.82, 37.87], [-6.01, 7.73, 37.22], [-0.49, 5.72, 35.98], [-3.0, 7.73, 35.35], [-8.65, 7.71, 35.17], [-4.59, 5.95, 34.52], [-9.94, 5.85, 33.98], [-5.97, 7.71, 33.4], [-1.42, 7.74, 33.24], [-7.61, 5.68, 31.6], [-2.58, 5.77, 31.88], [-4.31, 7.71, 31.3], [-10.13, 1.91, 53.48], [-8.52, 3.85, 52.78], [-2.01, 3.84, 52.68], [-6.66, 1.9, 51.6], [-0.92, 1.91, 51.49], [-4.57, 3.84, 50.78], [-9.42, 3.84, 50.51], [-3.24, 1.9, 49.72], [-7.72, 1.91, 49.38], [-5.97, 3.85, 48.7], [-0.54, 1.92, 47.69], [-2.26, 3.87, 47.04], [-8.76, 3.85, 46.76], [-4.0, 1.91, 45.9], [-9.98, 1.91, 45.64], [-6.21, 3.86, 45.04], [-1.26, 3.86, 44.78], [-7.44, 1.92, 43.92], [-3.0, 1.9, 43.63], [-4.71, 3.86, 42.98], [-10.18, 1.92, 41.94], [-8.47, 3.83, 41.3], [-1.96, 3.87, 41.02], [-6.72, 1.92, 40.14], [-0.74, 1.93, 39.88], [-4.52, 3.85, 39.28], [-9.46, 3.85, 39.02], [-3.29, 1.91, 38.16], [-7.72, 1.94, 37.87], [-6.01, 3.86, 37.22], [-0.45, 1.99, 36.0], [-1.93, 3.83, 35.29], [-8.53, 3.85, 34.78], [-4.62, 1.73, 34.51], [-9.94, 1.86, 33.98], [-6.38, 3.86, 32.85], [-0.81, 3.82, 32.91], [-7.56, 2.0, 31.61], [-2.53, 1.95, 31.92], [-4.43, 3.87, 31.12]], "largest_force_eV_per_A": 0.037}, "notes_on_the_results": {"warnings": ["Alone, the slab of Si₃Ge has states deep in its gap, as a face that isn't fully reconstructed does. Its bare levels, the dipole and the work may therefore be far from a real surface's, and so may the line-up where the crystals hardly bond."]}, "run_times": ["structure search with the learned potential PET-MAD and D3 (184 atoms): 611 s on 16 vCPUs (AMD EPYC).", "r²SCAN+rVV10 potentials and edges of a bulk crystal in our DFT code, 2 runs (4 to 20 atoms): 4 to 6 s each on 16 vCPUs (AMD EPYC).", "HSE06 band edges of a bulk crystal in our DFT code, 2 runs (4 to 20 atoms): 7 to 18 s each on 16 vCPUs (AMD EPYC).", "r²SCAN+rVV10 relaxation of a slab in our DFT code, 3 runs (80 to 184 atoms): 41 to 710 s each on 16 vCPUs (AMD EPYC, Intel Xeon).", "r²SCAN+rVV10 single point of a slab in our DFT code, 3 runs (80 to 184 atoms): 52 to 400 s each on 16 vCPUs (Intel Xeon)."]}